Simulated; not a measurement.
{"material": "Pnma LaFeO₃(100) on Fm-3m ThO₂(110)", "family": "junctions of semiconductors and insulators", "design": {"substrate": "ThO2", "film": "LaFeO3", "fit": 1}, "method": "One abrupt interface between two stoichiometric slabs in vacuum, at 0 K, with the film strained to the substrate. Indices are on the axes of each space group's standard setting. Each crystal was relaxed beforehand in r²SCAN+rVV10 in VASP. The learned potential PET-MAD ranked its faces and endings, and with D3 chose the arrangement, and but for magnetic metals and some other magnets set the film's thinning and inner displacements and each slab's far face, which DFT holds as they are. r²SCAN+rVV10 in our DFT code (PAW, 480 eV, dipole correction) relaxed up to 6 Å on each side of the interface, and the same atoms of each slab alone, for up to three pairs of endings. The values are those of the pair with the highest work of separation less the cost of its two cuts, which is the potential's less what the bare slabs gain in DFT. Band edges are those of the unstrained bulk crystals in HSE06, plus any spin–orbit shift from r²SCAN in VASP, lined up by the atoms' potentials in each slab's middle, and followed to the interface along any field there.", "check_against_measurements": {"summary": "The valence offsets were compared with published measurements on 103 pairs, whatever face was measured, and the conduction offsets on 40, many of them derived from measured gaps. They were 0.91 and 0.93 eV off (root mean square). Half of the valence offsets were within 0.38 eV, but 19 missed by over 1 eV, and the worst by 3.9 eV. Sorted afterwards, those with a face that is said to be made neutral by a partly filled plane, or with a warning of a field, did no better than predicting no change, and those with a gap of over 6 eV were about 1.2 eV off. The work and the dipole are unchecked. About a fifth of the library was added after this comparison: most of its magnets, ordered alloys and semimetals, every crystal of over 24 atoms, and those with Pr, Nd or a noble gas.", "properties": {"valence offset": {"bar": "missed, with a mean error in a change of 0.92 eV, against a bar of 0.35 and 1.76 for predicting no change", "least_change_taken_as_resolved": "0.95 eV"}, "conduction offset": {"bar": "missed, with a mean error in a change of 0.70 eV, against a bar of 0.35 and 1.42 for predicting no change", "least_change_taken_as_resolved": "0.95 eV"}}}, "known_limit": "Our DFT code often warns that a k-mesh, which is shifted off Γ, lacks the crystal's symmetry. For 107 bulk crystals with that warning, the HSE06 gaps were within 0.1 eV of VASP's. Its effect on the slabs is untested.", "warnings": ["HSE06 can miss a magnet's gap by over 1 eV. It makes those of iron(III)'s and chromium(III)'s oxides too wide, and those of manganese(II)'s compounds too narrow.", "Nothing tests how far the two crystals would react in time, or whether this interface could be grown. Other faces, endings or oxygen contents can give very different values."], "substrate": {"formula": "ThO2", "space_group": "Fm-3m", "lattice_lengths_A": [5.59, 5.59, 5.59], "face": "(110)", "cells_in_the_ending": 1, "outer_planes_before_relaxing": "ThO₂, ThO₂ at 2.0 Å", "on_the_relaxed_bare_face": "each element's outermost atom lies at a depth of 0.0 Å for O and 0.1 Å for Th", "hse06_gap_eV": 6.03, "r2scan_rvv10_gap_without_spin_orbit_coupling_eV": 4.88, "spin_orbit_coupling_included": true, "bare_ionisation_energy_eV": 5.79, "bare_electron_affinity_eV": -0.24}, "film": {"formula": "LaFeO3", "space_group": "Pnma", "lattice_lengths_A": [5.544, 7.82, 5.533], "face": "(100)", "cells_in_the_ending": 1, "outer_planes_before_relaxing": "O₂, LaFe₂O₂ at 1.2 Å, La at 1.4 Å, O₂ at 2.4 Å", "on_the_relaxed_bare_face": "each element's outermost atom lies at a depth of 0.0 Å for O, 0.8 Å for La and 1.0 Å for Fe", "space_group_note": "The group is that without the spins. The cell was relaxed in a magnetic order of lower symmetry.", "note": "The lattice lengths are the unstrained crystal's, and the bare levels the strained film's.", "hse06_gap_eV": 3.66, "r2scan_rvv10_gap_without_spin_orbit_coupling_eV": 1.7, "spin_orbit_coupling_included": false, "bare_ionisation_energy_eV": 6.5, "bare_electron_affinity_eV": 2.85}, "fit": "1 cell of LaFeO₃(100) on 2 of ThO₂(110), with [001] along [001], in 44.2 Å² and 130 atoms; the film is strained by +1.1% and +1.0% in the plane and −0.8% along its normal", "values": {"valence_offset_eV": 0.86, "conduction_offset_eV": -1.51, "work_of_separation_J_per_m2": 1.58, "shortest_distance_across_A": 2.34, "interface_dipole_eV": 1.58, "alignment": "straddling (type I), with the lower conduction edge in LaFeO₃ and the higher valence edge in LaFeO₃"}, "standard_errors": {}, "definitions": {"valence_offset_eV": "The film's valence edge less the substrate's.", "conduction_offset_eV": "The film's conduction edge less the substrate's.", "work_of_separation_J_per_m2": "The energy to part the interface into two relaxed slabs, with the film still strained.", "shortest_distance_across_A": "The shortest distance between an atom of the substrate and one of the film.", "interface_dipole_eV": "How far joining raises the film's levels against the substrate's, from where a common vacuum level puts them."}, "search": ["the learned potential PET-MAD, with D3's dispersion, relaxed 32 placings of 2 pairs of endings, and has a work of separation of 1.53 J/m² for this one", "ThO₂ ends, before relaxing and in one cell of its face, in ThO₂, ThO₂ at 2.0 Å", "LaFeO₃ ends, before relaxing and in one cell of its face, in O₂, LaFe₂O₂ at 1.2 Å, La at 1.4 Å, O₂ at 2.4 Å", "the potential has no spin, and was given Ga in place of Fe"], "other_endings": ["in the same DFT with LaFeO₃ ending in O, O at 0.4 Å, LaFe₂O₂ at 1.5 Å, La at 1.7 Å (the cut goes through a plane of O₂, and leaves it partly filled, with O), which ranks 0.13 J/m² behind: valence offset +1.09 eV, conduction offset −1.28 eV, dipole +1.88 eV and work of separation 1.40 J/m², with a bare ionisation energy of 6.58 eV for LaFeO₃ and O–Th nearest across (its joined cell's furthest atom, of O, moved 0.73 Å)"], "bonding": "shortest distance across 2.34 Å (O–Th, the film's atom first); contacts within 1.17 times their covalent radii and 0.7 Å of both atoms' shortest: O–Th 4.5 per nm² at 2.34 Å, La–O 6.8 per nm² at 2.53–2.65 Å", "magnetism": ["bulk LaFeO₃ is antiferromagnetic, with 4.0 µB on Fe, which came lowest from 4 collinear starts in VASP's r²SCAN before it was relaxed, by 93 meV for each magnetic atom; longer and non-collinear orders weren't tried, and the real crystal's may differ", "in our DFT code's spheres, which differ from VASP's, its magnetic atoms nearest the interface have 3.5 µB on Fe, against 3.6 µB on Fe at the bare face; inside the slab they have 3.8 µB on Fe", "LaFeO₃'s cells are counted as magnetic ones, and its slab's moments needn't cancel", "LaFeO₃'s edges leave out spin–orbit coupling", "with spins started as in the bulk, the joined cell has 0.0 µB, and its parts 0.0"], "moments_of_the_structures_atoms_bohr_magnetons": [-0.0, 0.0, 0.0, -0.0, 0.0, 0.0, -0.0, 0.0, 0.0, -0.0, 0.0, 0.0, -0.0, 0.0, 0.0, 0.0, 0.0, 0.0, -0.0, -0.0, -0.0, -0.0, 0.0, 0.0, -0.0, 0.0, -0.0, -0.0, 0.0, 0.0, -0.0, 0.0, 0.0, -0.0, 0.0, 0.0, -0.0, 0.0, 0.0, 0.0, 0.0, 0.0, -0.0, -0.0, 0.0, -0.0, 0.0, 0.0, -0.0, 0.0, 0.0, 0.0, 0.0, 0.0, -0.0, -0.0, 0.0, 0.0, 0.0, -0.0, -0.18, 0.18, 0.0, 0.0, 3.6, -3.6, -0.0, 0.0, 0.01, -0.01, -0.07, 0.06, 0.0, -0.0, -3.73, 3.73, -0.0, -0.0, 0.01, -0.0, -0.01, 0.01, 0.0, -0.01, 3.78, -3.78, -0.01, -0.0, -0.0, 0.01, 0.01, 0.0, -0.0, -0.01, -3.78, 3.78, -0.01, -0.0, 0.0, 0.01, 0.0, 0.01, -0.0, -0.0, 3.77, -3.78, -0.01, 0.0, -0.04, 0.05, 0.01, -0.0, -0.0, -0.0, -3.75, 3.76, -0.0, 0.0, -0.11, 0.11, -0.02, 0.02, -0.0, -0.0, 3.5, -3.5, 0.0, -0.0, -0.11, 0.11], "structure": {"cell_A": [[0.0, 5.59, 0.0], [-7.905, 0.0, 0.0], [0.0, 0.0, 51.2]], "symbols": "Th O O Th O O Th O O Th O O Th O O Th O O Th O O Th O O Th O O Th O O Th O O Th O O Th O O Th O O Th O O Th O O Th O O Th O O Th O O Th O O O O La O Fe Fe O La O O O O La O Fe Fe O La O O O O La O Fe Fe O La O O O O La O Fe Fe O La O O O O La O Fe Fe O La O O O O La O Fe Fe O La O O O O La O Fe Fe O La O O", "substrate_atoms": 60, "positions_from_the_learned_potential_A": [[-1.97, 2.79, 6.73], [-3.95, 4.1, 6.63], [-3.95, 1.47, 6.62], [-3.95, 5.59, 8.4], [-1.97, 1.41, 8.53], [-1.98, 4.17, 8.53], [-1.97, 2.79, 10.52], [-3.95, 4.19, 10.5], [-3.95, 1.4, 10.5], [-3.95, 0.0, 12.47], [-1.98, 1.4, 12.47], [-1.98, 4.19, 12.47], [-1.98, 2.79, 14.45], [-3.95, 4.19, 14.45], [-3.95, 1.4, 14.45], [-3.95, 0.0, 16.42], [-1.98, 1.4, 16.42], [-1.98, 4.19, 16.42], [-1.98, 2.79, 18.4], [-3.95, 4.19, 18.4], [-3.95, 1.4, 18.4], [-3.96, 0.0, 20.36], [-1.98, 1.41, 20.38], [-1.98, 4.2, 20.37], [-1.98, 2.78, 22.41], [-3.96, 4.17, 22.33], [-4.01, 1.38, 22.31], [-3.91, 5.57, 24.2], [-1.98, 1.14, 23.95], [-1.98, 4.04, 24.46], [-5.92, 2.79, 6.73], [-7.9, 4.1, 6.63], [-7.9, 1.47, 6.62], [-7.9, 5.59, 8.4], [-5.93, 1.41, 8.53], [-5.93, 4.17, 8.53], [-5.93, 2.79, 10.52], [-0.0, 4.19, 10.5], [-0.0, 1.4, 10.5], [0.0, 0.0, 12.47], [-5.93, 1.4, 12.47], [-5.93, 4.19, 12.47], [-5.93, 2.79, 14.45], [0.0, 4.19, 14.45], [-7.9, 1.4, 14.45], [-7.9, 0.0, 16.42], [-5.93, 1.4, 16.42], [-5.93, 4.19, 16.42], [-5.93, 2.79, 18.4], [-7.9, 4.19, 18.4], [0.0, 1.4, 18.4], [-7.9, 0.0, 20.36], [-5.93, 1.41, 20.35], [-5.93, 4.2, 20.38], [-5.93, 2.77, 22.43], [-7.9, 4.17, 22.34], [-7.85, 1.38, 22.31], [-0.04, 5.57, 24.19], [-5.93, 1.27, 24.25], [-5.93, 4.06, 24.53], [-4.05, 3.85, 44.58], [-7.81, 3.85, 44.57], [-1.97, 2.97, 43.74], [-5.93, 0.4, 43.66], [-7.81, 5.42, 43.53], [-4.04, 5.42, 43.53], [-1.98, 5.34, 43.5], [-5.93, 2.84, 43.54], [-3.71, 1.54, 42.54], [-0.24, 1.54, 42.55], [-4.23, 4.37, 41.95], [-7.61, 4.38, 41.95], [-1.97, 0.06, 41.06], [-5.93, 2.39, 40.92], [-7.88, 2.76, 40.91], [-3.97, 2.76, 40.9], [-1.97, 3.11, 40.92], [-5.92, 5.56, 40.71], [-3.65, 1.21, 39.71], [-0.28, 1.22, 39.7], [-4.24, 3.98, 39.35], [-7.63, 4.0, 39.34], [-1.97, 2.74, 38.3], [-5.9, 0.35, 38.23], [-7.9, 5.57, 38.16], [-3.95, 5.57, 38.16], [-2.0, 5.19, 38.09], [-5.93, 2.8, 38.02], [-3.66, 1.57, 36.97], [-0.27, 1.54, 36.98], [-4.23, 4.33, 36.59], [-7.61, 4.36, 36.6], [-1.98, 0.01, 35.56], [-5.95, 2.4, 35.48], [-7.9, 2.77, 35.41], [-3.95, 2.77, 35.41], [-1.95, 3.15, 35.34], [-5.92, 5.53, 35.27], [-3.68, 1.21, 34.23], [-0.29, 1.18, 34.22], [-4.24, 3.98, 33.85], [-7.63, 4.0, 33.84], [-1.97, 2.74, 32.81], [-5.9, 0.35, 32.73], [-7.9, 5.57, 32.66], [-3.95, 5.57, 32.66], [-2.0, 5.19, 32.59], [-5.93, 2.8, 32.52], [-3.66, 1.57, 31.47], [-0.27, 1.54, 31.48], [-4.19, 4.34, 31.05], [-7.68, 4.33, 31.06], [-1.98, 5.57, 30.15], [-5.93, 2.47, 30.06], [-7.9, 2.76, 29.84], [-3.96, 2.76, 29.85], [-1.97, 3.07, 29.75], [-5.93, 0.07, 29.94], [-3.75, 1.05, 28.93], [-0.21, 1.05, 28.93], [-4.19, 3.67, 28.02], [-7.66, 3.67, 28.02], [-1.98, 2.68, 27.16], [-5.93, 0.17, 27.46], [-0.02, 5.49, 27.49], [-3.93, 5.49, 27.49], [-1.98, 5.08, 27.44], [-5.93, 2.45, 26.5], [-3.8, 1.25, 26.15], [-0.15, 1.25, 26.15]], "relaxed_positions_A": [[-1.97, 2.79, 6.73], [-3.95, 4.1, 6.63], [-3.95, 1.47, 6.62], [-3.95, 5.59, 8.4], [-1.97, 1.41, 8.53], [-1.98, 4.17, 8.53], [-1.97, 2.79, 10.52], [-3.95, 4.19, 10.5], [-3.95, 1.4, 10.5], [-3.95, 0.0, 12.47], [-1.98, 1.4, 12.47], [-1.98, 4.19, 12.47], [-1.98, 2.79, 14.45], [-3.95, 4.19, 14.45], [-3.95, 1.4, 14.45], [-3.95, 0.0, 16.42], [-1.98, 1.4, 16.42], [-1.98, 4.19, 16.42], [-1.98, 2.79, 18.4], [-3.95, 4.19, 18.4], [-3.95, 1.4, 18.4], [-3.95, 0.0, 20.35], [-1.98, 1.4, 20.38], [-1.98, 4.2, 20.37], [-1.98, 2.79, 22.39], [-3.94, 4.2, 22.36], [-3.99, 1.41, 22.32], [-3.93, 5.62, 24.22], [-1.98, 1.21, 24.05], [-1.98, 4.07, 24.53], [-5.92, 2.79, 6.73], [-7.9, 4.1, 6.63], [-7.9, 1.47, 6.62], [-7.9, 5.59, 8.4], [-5.93, 1.41, 8.53], [-5.93, 4.17, 8.53], [-5.93, 2.79, 10.52], [-0.0, 4.19, 10.5], [-0.0, 1.4, 10.5], [0.0, 0.0, 12.47], [-5.93, 1.4, 12.47], [-5.93, 4.19, 12.47], [-5.93, 2.79, 14.45], [0.0, 4.19, 14.45], [-7.9, 1.4, 14.45], [-7.9, 0.0, 16.42], [-5.93, 1.4, 16.42], [-5.93, 4.19, 16.42], [-5.93, 2.79, 18.4], [-7.9, 4.19, 18.4], [0.0, 1.4, 18.4], [-7.9, 0.0, 20.35], [-5.93, 1.4, 20.36], [-5.93, 4.2, 20.39], [-5.93, 2.79, 22.4], [-7.91, 4.2, 22.36], [-7.87, 1.41, 22.32], [-0.02, 5.62, 24.22], [-5.93, 1.31, 24.24], [-5.93, 4.11, 24.5], [-4.05, 3.83, 44.57], [-7.81, 3.83, 44.56], [-1.98, 2.96, 43.73], [-5.93, 0.38, 43.66], [-7.81, 5.41, 43.52], [-4.04, 5.4, 43.52], [-1.98, 5.32, 43.49], [-5.93, 2.82, 43.53], [-3.71, 1.53, 42.54], [-0.24, 1.52, 42.54], [-4.23, 4.36, 41.94], [-7.61, 4.36, 41.94], [-1.97, 0.04, 41.05], [-5.93, 2.37, 40.92], [-7.89, 2.75, 40.9], [-3.97, 2.74, 40.9], [-1.97, 3.1, 40.92], [-5.92, 5.54, 40.71], [-3.65, 1.2, 39.7], [-0.29, 1.21, 39.69], [-4.24, 3.96, 39.34], [-7.63, 3.99, 39.33], [-1.97, 2.73, 38.3], [-5.9, 0.34, 38.22], [-7.9, 5.55, 38.15], [-3.95, 5.55, 38.15], [-2.0, 5.17, 38.08], [-5.93, 2.79, 38.01], [-3.66, 1.55, 36.96], [-0.27, 1.52, 36.97], [-4.23, 4.32, 36.59], [-7.61, 4.35, 36.59], [-1.98, -0.0, 35.55], [-5.95, 2.38, 35.47], [-7.9, 2.76, 35.4], [-3.95, 2.76, 35.4], [-1.95, 3.13, 35.33], [-5.92, 5.52, 35.26], [-3.68, 1.19, 34.22], [-0.29, 1.16, 34.21], [-4.24, 3.96, 33.84], [-7.63, 3.99, 33.84], [-1.97, 2.73, 32.8], [-5.9, 0.34, 32.73], [-7.9, 5.55, 32.66], [-3.95, 5.55, 32.66], [-2.0, 5.17, 32.58], [-5.93, 2.79, 32.51], [-3.66, 1.55, 31.46], [-0.27, 1.52, 31.47], [-4.19, 4.32, 31.03], [-7.68, 4.31, 31.05], [-1.98, 5.53, 30.13], [-5.93, 2.45, 30.04], [-7.92, 2.76, 29.78], [-3.94, 2.76, 29.78], [-1.97, 3.07, 29.72], [-5.93, 0.04, 29.92], [-3.8, 0.97, 28.96], [-0.16, 0.97, 28.96], [-4.15, 3.65, 27.97], [-7.7, 3.65, 27.97], [-1.98, 2.78, 26.84], [-5.93, 0.11, 27.4], [-0.02, 5.51, 27.46], [-3.93, 5.51, 27.46], [-1.98, 5.17, 27.34], [-5.93, 2.55, 26.49], [-3.84, 1.35, 26.15], [-0.11, 1.35, 26.15]], "largest_force_eV_per_A": 0.078}, "run_times": ["structure search with the learned potential PET-MAD and D3 (130 atoms): 463 s on 16 vCPUs (AMD EPYC).", "r²SCAN+rVV10 potentials and edges of a bulk crystal in our DFT code, 2 runs (3 to 20 atoms): 4 to 11 s each on 16 vCPUs (AMD EPYC).", "HSE06 band edges of a bulk crystal in our DFT code, 2 runs (3 to 20 atoms): 6 to 29 s each on 16 vCPUs (AMD EPYC).", "r²SCAN+rVV10 relaxation of a slab in our DFT code, 6 runs (60 to 130 atoms): 95 to 2,079 s each on 16 vCPUs (AMD EPYC, Intel Xeon).", "r²SCAN+rVV10 single point of a slab in our DFT code, 5 runs (60 to 130 atoms): 21 to 354 s each on 16 vCPUs (AMD EPYC)."]}